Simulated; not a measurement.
{"formula": "GeTa3(PO4)6", "space_group": "R3", "property": "orbital make-up of the electronic states", "method": {"name": "r²SCAN, with Löwdin's projections of the states", "program": "our DFT code", "known_error": "In our tests on 61 crystals, our DFT code and VASP agreed within 0.05 eV on a centre and 1 point on a share nine times in ten, but another choice of orbitals often changes a share by 10 to 60% of itself, and typically moves a centre by 0.1 eV, or by 0.3 for an early metal's d and 0.7 for a metal's p."}, "notes": ["Our DFT code projects the states on free atoms' orbitals, made orthogonal by Löwdin's method, and our own script averages over energy, so counts and shares are approximate.", "A shell's centre is the mean energy of the middle 80% of its filled states, over all its element's atoms, and its marks are the means around their 10% and 90% points. Its count includes its share of the bonds, so a formally empty shell has one too.", "Energies are from the valence-band top, and states are counted down to −12 eV, or −17 for Ge 4s. A shell may have gaps between its marks, so its centre is a mean and needn't be a level. Weight in a distant band can pull a mark far out, and the centre too.", "The shares of the highest filled and the lowest empty state are means over any states that are degenerate with them. Those within 0.3 eV can differ, since a flatter band nearby can outweigh that state.", "The rest of the states lies in shells that aren't named, such as most elements' outer s, or in no orbital, as between the atoms. Most metals' empty p shells aren't projected on, so their neighbours' counts and shares take in part of that weight.", "These states are calculated without spin–orbit coupling, which would split Ta 5d.", "The remaining notes are on the crystal's structure and ground state.", "The magnetic orders were compared without spin–orbit coupling, which is strong on Ta, and can change which is lowest.", "r²SCAN can choose the wrong magnetic order, or give one to a crystal that really has none."], "caution": "Some of these results are doubtful; see the notes after them.", "values": {"filled_shells": {"Ge 4s": {"electrons_per_atom": 0.6, "centre_eV": -14.13, "lower_mark_eV": -14.7, "upper_mark_eV": -10.2}, "Ge 4p": {"electrons_per_atom": 0.8, "centre_eV": -10.17, "lower_mark_eV": -11.2, "upper_mark_eV": -6.9}, "Ta 5d": {"electrons_per_atom": 2.2, "centre_eV": -7.82, "lower_mark_eV": -11.0, "upper_mark_eV": -2.2}, "P 3p": {"electrons_per_atom": 1.0, "centre_eV": -9.48, "lower_mark_eV": -11.1, "upper_mark_eV": -6.5}, "O 2p": {"electrons_per_atom": 4.7, "centre_eV": -6.96, "lower_mark_eV": -10.3, "upper_mark_eV": -4.8}}, "shares_within_0.3_eV_of_the_valence_band_top_percent": {"Ta 5d": 73, "O 2p": 16, "P 3p": 5, "the rest": 6}, "shares_within_0.3_eV_of_the_conduction_band_bottom_percent": {"Ta 5d": 71, "O 2p": 17, "P 3p": 6, "the rest": 6}, "shares_of_the_highest_filled_state_percent": {"Ta 5d": 73, "O 2p": 17, "P 3p": 4, "the rest": 6}, "shares_of_the_lowest_empty_state_percent": {"Ta 5d": 70, "O 2p": 14, "P 3p": 7, "Ge 4s": 1, "the rest": 8}, "other_spins_edge_below_the_valence_band_top_eV": 4.35, "other_spins_edge_above_the_conduction_band_bottom_eV": 0.14, "top_and_bottom_have_opposite_spins": false}, "structure": {"cell": {"a": 8.588, "c": 21.866}, "sites": [["Ge", "3a", 0, 0, -0.0011], ["Ta", "3a", 0, 0, 0.2154], ["Ta", "3a", 0, 0, 0.4975], ["Ta", "3a", 0, 0, 0.712], ["P", "9b", 0.0097, 0.7293, 0.1015], ["P", "9b", 0.0154, 0.2994, 0.6067], ["O", "9b", -0.0057, 0.1881, 0.2636], ["O", "9b", 0.0286, 0.2033, 0.5491], ["O", "9b", 0.049, 0.8307, 0.76], ["O", "9b", 0.0605, 0.8574, 0.0473], ["O", "9b", 0.1646, 0.6918, 0.1106], ["O", "9b", 0.1595, 0.4557, 0.328], ["O", "9b", 0.1561, 0.6746, 0.8274], ["O", "9b", 0.1942, 0.4711, 0.6146]], "relaxed_in": "r²SCAN", "starting_structure": "a guess, made by putting other elements into another crystal's structure, and relaxing or resizing it with learned potentials"}, "ground_state": {"method": "r²SCAN", "program": "our DFT code", "energy_above_hull_meV_per_atom": 7, "magnetic_order": "ferromagnetic"}, "notes_on_the_results": {"notes": ["What a shell has below the lowest energy that is counted, as in the 2s bands of N, O and F, is left out, so its count can be short. That limit may run through a band here, so the marks and centres of Ge 4p, P 3p and O 2p may depend on it.", "The remaining notes are on the crystal's structure and ground state.", "Without a U, the gap in r²SCAN of a compound with moments on an open d shell can be several times too narrow."]}, "run_times": {"this_property": ["Our DFT code, r²SCAN single point with density of states (34 atoms, 4×4×4 k-mesh, 8×8×8 k-mesh for the density of states, spin-polarised): 2.9 min on 16 vCPUs (AMD EPYC)."]}}